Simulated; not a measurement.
{"step": "CH2C* → CHC* + H*", "face": "W(110)", "method": "r²SCAN+rVV10 single points in two plane-wave PAW programs, our DFT code and VASP 6.6.1 (at 600 eV, mostly on its GW or hard potentials, with real-space projectors and from a rough start in RPBE), on a saddle and the minima on its two sides, as rev-vdW-DF2 made them from a learned potential's path. They share the slab of 64 atoms, the k-mesh and the smearing. Both values are without spin, so that they can be compared. rev-vdW-DF2 found no moment at the saddle, though r²SCAN may have a lower, magnetic state. The minima needn't be the lowest states of the reactants and products, and a star marks what is adsorbed. This tests the programs, and says nothing of the functional's own error.", "bonded": {"before": "C to 3 W; C to 2 W", "top": "C to 3 W (×2); H to 1 W", "after": "C to 3 W (×2); H to 3 W"}, "top_above_the_minimum_before_it_eV": {"our DFT code": 0.111, "VASP": 0.107, "difference": "0.004 eV, 3.7% of their mean size"}, "top_above_the_minimum_after_it_eV": {"our DFT code": 1.366, "VASP": 1.374, "difference": "0.008 eV, 0.6% of their mean size"}, "run_times": ["r²SCAN+rVV10 single point on a slab in our DFT code, with a search for lower electronic states, 3 runs (68 atoms): 123 to 320 s each on 16 vCPUs (AMD EPYC, Intel Xeon)."]}